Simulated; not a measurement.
{"property": "binding of a point defect to a dislocation", "host": "Nb", "host_structure": "bcc", "dislocation": "1/2⟨111⟩ edge dislocation", "burgers_vector": "1/2⟨111⟩, 2.83 Å long", "line": "⟨112⟩", "glide_plane": "{110}", "defect": "Au in place of Nb", "series": ["Substitutes for Nb, and its vacancy, at the 1/2⟨111⟩ edge dislocation in Nb, by defect", "Au in place of Nb at the dislocations of Nb, by dislocation", "Substitutional Au at the 1/2⟨111⟩ edge dislocation in bcc elements, by host"], "definition": "The defect's energy in the perfect crystal less that at its best place found at the core, each over the same cell without it, so that a positive value means attraction. The defect is defined by the atoms added and removed, and may take any shape.", "cell": "A periodic cell of 414 atoms, 8.0 Å long along the line, has two straight dislocations of opposite sign. Each lies 20 Å from the nearest other, and the cell was strained to cancel its mean normal stresses across the line, which leaves shear stresses of up to 0.2 GPa. One dislocation takes the defect.", "method": "Plane-wave PAW DFT in our DFT code, at 0 K, with no vibrations or spin–orbit coupling. Every run has a cutoff of 330 eV (the middle of its fade, and below the program's default for many elements) and Gaussian smearing of 0.25 eV. PBEsol relaxed the structures, at its own lattice. The values in r²SCAN and RPBE are single points on those, scaled to each one's own volume. Each supercell's energy follows our DFT code's search for lower electronic states, magnetic ones included. The reference is a perfect supercell of 216 atoms with the same length along the line. Forces are under 0.02 eV/Å, with the atoms over 11 Å across the line from the defect held, on a 1×1×2 k-mesh that is shifted by a quarter step. Half-shifted meshes of 2×2×8 and 3×3×8 in the two cells, run from the same moments with no new search, change PBEsol's binding by +0.05 eV, which is added to each method's value. They also decide between places within 0.08 eV.", "search": "At the core the learned potential PET-MAD made 47 relaxations, from unlike sites and from random leaps. DFT relaxed 6 structures: the lowest of those and some sites picked for their strain or bonding. The perfect crystal was searched likewise, with 1 in DFT.", "known_errors": "This kind of calculation narrowly missed its check against measurements. r²SCAN gave 9 of 13 bindings within a factor of 1.5 (median error 18%), while H in Al, N in Fe, O in Ta and Ag in Al were 36 to 70% too weak. Differences between like cases had 13 of 16 signs right, but a median error of 53%, where 50% was allowed. That covers only the hosts Al, Fe, Ni, Cu, Ag, Ta and W. In a test with embedded-atom potentials, this cell bound a vacancy 8% more strongly in W and 2% more strongly in Fe than a cell over twice as wide. In 5 DFT repeats, a line at least half as long again changed the binding by 0.015 eV (3%) on average. In 11 random cases, a search twice as wide and from another seed changed none by over 0.03 eV (3%). On nine bindings in Al, Cu, Mo and W, eight of them in smaller cells, r²SCAN in VASP differed by 0.012 eV (2%) on average, and by at most 0.035 eV (9%). On 27 in Al, Nb and Ta it differed by 0.029 eV (4%) on average, and most for Fe, whose moments differed too: by 0.12 eV (14%) in Ta, and by 0.23 eV in Nb, where our DFT code found no binding. In 58 tests of r²SCAN, PBEsol and RPBE on small cells, these settings gave forces within 0.5% of those at 600 eV with the default cores.", "doubts": ["Some of these results are doubtful; see the notes after them."], "binding_energy_eV": {"PBEsol": 0.0, "r²SCAN": 0.0, "RPBE": 0.01}, "agreement": "At least one is within 0.03 eV of zero, so the sign is unsure. They span 0.01 eV, or 300% of their mean size.", "by_place": {"about": "PBEsol's binding at each unlike place that it relaxed, on the relaxations' mesh, plus the finer meshes' change of the best place's binding. So the other rows can be 0.1 eV off.", "columns": ["x from the core's middle (Å)", "y", "the clean site's volume (% over the crystal's)", "nearest atoms", "binding (eV)"], "rows": [[-0.1, -0.8, -3.1, "12 Nb at 2.64–3.15 Å", 0.0], [0.8, -0.8, -3.5, "12 Nb at 2.64–3.17 Å", -0.02], [-1.0, -0.8, -3.5, "12 Nb at 2.64–3.18 Å", -0.03], [13.4, 0.0, 0.1, "14 Nb at 2.87–3.27 Å", -0.04, "between the dislocations"], [-1.9, -0.7, -3.3, "12 Nb at 2.64–3.24 Å", -0.1], [0.4, 1.9, 12.2, "13 Nb at 2.78–3.44 Å", -0.23]]}, "structures_in_PBEsol": {"about": "Of the main states. Atoms are given in Å from the guest, with z along the line, and at the core y normal to {110}. The crystal's nearest neighbours are 2.83 Å apart. A Löwdin charge depends on its basis, and suits only a comparison of the two places.", "clean_core": {"atoms_unlike_the_crystal's_by_common_neighbour_analysis_in_8.02_ang_of_line": {"other": 13}}, "at_the_core": {"ang_from_the_core's_middle": 0.8, "side": "the extra half-plane's (compressed)", "clean_site's_Voronoi_volume_percent_over_the_crystal's": -3.1, "nearest_atoms": "12 Nb at 2.64–3.15 Å", "ang_off_its_site": 0.15, "host_atoms_that_moved_over_0.3_bonds": 0, "Lowdin_charge_e": 0.66, "moment_added_to_the_cell_muB": 0.0, "atoms": ["Au 0.00 0.00 0.00", "Nb 2.62 0.28 0.11", "Nb -2.62 0.31 -0.09", "Nb -0.91 -2.26 1.36", "Nb 0.90 -2.27 -1.35", "Nb -0.85 0.13 -2.78", "Nb 0.86 0.12 2.78", "Nb 0.54 2.56 1.35", "Nb -0.58 2.56 -1.34", "Nb 1.69 0.18 -2.49", "Nb -1.68 0.20 2.50", "Nb -1.83 -2.18 -1.32", "Nb 1.82 -2.20 1.33", "Nb 2.75 2.71 -1.28", "Nb -2.77 2.73 1.30"]}, "in_the_perfect_crystal": {"nearest_atoms": "14 Nb at 2.87–3.25 Å", "ang_off_its_site": 0.0, "host_atoms_that_moved_over_0.3_bonds": 0, "Lowdin_charge_e": 0.64, "moment_added_to_the_cell_muB": 0.0, "atoms": ["Au 0.00 0.00 0.00", "Nb 0.96 -2.34 -1.35", "Nb -0.96 2.34 1.35", "Nb -2.87 0.00 0.00", "Nb 2.87 0.00 0.00", "Nb 0.96 2.35 -1.35", "Nb -0.96 -2.35 1.35", "Nb -0.96 0.00 -2.72", "Nb 0.96 0.00 2.72", "Nb -1.88 0.00 2.63", "Nb 1.88 0.00 -2.63", "Nb -1.87 2.30 -1.33", "Nb -1.88 -2.30 -1.33", "Nb 1.88 2.30 1.33", "Nb 1.88 -2.30 1.33"]}}, "notes_on_the_results": {"doubts": ["The defect is hardly bound or is repelled, so the value is only that of the best place tried, 1 Å from the core's middle, and would tend to zero farther out."]}, "run_times": ["PBEsol relaxation of the host alone in the dipole's cell, with a search for lower electronic states, in our DFT code (414 atoms): 116 s on one H200.", "a search of a defect's sites and shapes, with the learned potential PET-MAD, 2 runs (216 to 414 atoms): 52 to 121 s each on 16 vCPUs (AMD EPYC).", "PBEsol relaxation of the defect in the dipole's cell, with a search for lower electronic states, in our DFT code, 6 runs (414 atoms): 83 to 89 s each on one H100.", "PBEsol single point of the host alone in the dipole's cell, on a finer mesh, in our DFT code (414 atoms): 38 s on one H200.", "PBEsol single point of the defect in the dipole's cell, on a finer mesh, in our DFT code, 3 runs (414 atoms): 34 to 35 s each on one H100.", "r²SCAN single point of the defect in the dipole's cell, with a search for lower electronic states, in our DFT code (414 atoms): 129 s on one H100.", "r²SCAN single point of the host alone in the dipole's cell, with a search for lower electronic states, in our DFT code (414 atoms): 129 s on one H200.", "RPBE single point of the defect in the dipole's cell, with a search for lower electronic states, in our DFT code (414 atoms): 72 s on one H100.", "RPBE single point of the host alone in the dipole's cell, with a search for lower electronic states, in our DFT code (414 atoms): 71 s on one H200.", "PBEsol relaxation of the host alone in the perfect supercell, with a search for lower electronic states, in our DFT code (216 atoms): 700 s on 16 vCPUs (AMD EPYC).", "PBEsol relaxation of the defect in the perfect supercell, with a search for lower electronic states, in our DFT code (216 atoms): 28 s on one H100.", "PBEsol single point of the host alone in the perfect supercell, on a finer mesh, in our DFT code (216 atoms): 21 s on one H100.", "PBEsol single point of the defect in the perfect supercell, on a finer mesh, in our DFT code (216 atoms): 22 s on one H100.", "r²SCAN single point of the defect in the perfect supercell, with a search for lower electronic states, in our DFT code (216 atoms): 43 s on one H100.", "r²SCAN single point of the host alone in the perfect supercell, with a search for lower electronic states, in our DFT code (216 atoms): 1,502 s on 16 vCPUs (AMD EPYC).", "RPBE single point of the defect in the perfect supercell, with a search for lower electronic states, in our DFT code (216 atoms): 26 s on one H100.", "RPBE single point of the host alone in the perfect supercell, with a search for lower electronic states, in our DFT code (216 atoms): 779 s on 16 vCPUs (AMD EPYC)."]}